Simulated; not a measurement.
{"formula": "Ra3P6O6N8", "space_group": "P-3", "property": "effective masses", "method": {"name": "r²SCAN without spin–orbit coupling or phonons, as the bare bands' conductivity masses, averaged over each edge's carriers at 300 K", "program": "The DFT code and BoltzTraP2 26.3.1", "known_error": "In our tests against HSE06 with spin–orbit coupling, r²SCAN's mean masses were 8% off for the electrons of 12 semiconductors and 13% off for the holes of nine, which were mostly too light."}, "notes": ["A carrier's mass is the harmonic mean over directions.", "The distance to the next band is the least at one k-point, among the states within 0.1 eV of the edge.", "Values are capped at 50 mₑ. A heavier mass is only rough, and the interpolation's noise can make it far too light.", "The remaining notes are on the crystal's structure and ground state.", "Nearly all the compounds of Ra from which the hull is built are copies of like elements' compounds, so a missing competing phase is likelier than usual.", "The gap in r²SCAN is typically 20 to 30% too narrow, by our tests."], "structure": {"cell": {"a": 7.469, "c": 6.521}, "sites": [["Ra", "1a", 0, 0, 0], ["Ra", "2d", "1/3", "2/3", 0.1142], ["P", "6g", 0.1771, 0.4012, 0.5989], ["O", "6g", 0.0802, 0.3697, 0.8119], ["N", "2d", "1/3", "2/3", 0.5689], ["N", "6g", 0.0213, 0.328, 0.4064]], "relaxed_in": "r²SCAN", "starting_structure": "a guess, made by putting other elements into another crystal's structure, with its cell estimated from like compounds, by learned potentials and a fit to DFT's volumes"}, "values": {"electron_mass_mₑ": 0.49, "electron_masses_by_direction_mₑ": {"in the ab plane": 0.53, "along c": 0.42}, "electron_density_of_states_mass_mₑ": 0.47, "effective_density_of_conduction_states_at_300_K_per_cm3": 8.2e+18, "conduction_bottom_at": "Γ", "distance_to_the_next_conduction_band_eV": 0.47, "hole_mass_mₑ": 1.4, "hole_masses_by_direction_mₑ": {"in the ab plane": 0.91, "along c": "over 50"}, "hole_density_of_states_mass_mₑ": 3.2, "effective_density_of_valence_states_at_300_K_per_cm3": 1.4e+20, "valence_top_at": "A", "distance_to_the_next_valence_band_eV": 0.78}, "ground_state": {"method": "r²SCAN", "program": "dft", "energy_above_hull_meV_per_atom": 0, "magnetic_order": "none"}, "notes_on_the_results": {"notes": ["The valence band comes within 0.02 eV of its top at Γ too.", "Holes, whose edge lies at A: 0.91 mₑ in the ab plane and 3300 along c, with a harmonic mean of 1.36. Their band comes within 0.02 eV of that edge at Γ, where the gap counts as direct. Their density-of-states mass, with all bands and valleys, is 3.16 mₑ. At the edge's own wavevector, the next band lies 0.92 eV lower. Among the states within 0.1 eV of the edge, that vertical distance falls to about 0.78 eV."]}, "run_times": {"this_property": ["r²SCAN single point with band energies, 5 runs (23 atoms, 36 k-points): from 13 s (bands at 36 k-points) to 74 s (bands at 320 k-points) on 16 vCPUs (Intel Xeon), summing to 4.0 min.", "r²SCAN single point with band energies, 2 runs (23 atoms, 36 k-points): 25 s (bands at 1 k-point) and 28 s (bands at 15 k-points) on 4 vCPUs (Intel Xeon).", "BoltzTraP2, band interpolation and Boltzmann transport (23 atoms, 3 bands, 451 irreducible k-points): 12 s on 4 vCPUs (Intel Xeon).", "Together these used 68 vCPU-minutes."]}}